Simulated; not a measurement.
{"property": "how strain changes a point defect's energies", "host": "polar orthorhombic HfO2", "formula": "HfO2", "defect": "Mg on a site of Hf paired with Ti on a site of Hf", "symbol": "Mg_Hf–Ti_Hf", "method": "Plane-wave PAW DFT, in a supercell of 144 sites with one k-point away from Γ, Gaussian smearing of 0.01 eV and no symmetry, at 0 K and without vibrations, dispersion or spin–orbit coupling. Each charge starts from its own lowest site, structure and spin, which a search of many sites, rebonded shapes and random moves had found in r²SCAN and HSE06, without strain and with an older build. HSE06 relaxed the atoms to 0.005 eV/Å without strain, and to 0.01 at each strain of the series. DD-r²SCAN and r²SCAN each moved the atoms again, without strain. Each method has its own lattice and elastic constants, and its cutoff's middle is 510 eV in HSE06, 570 eV in DD-r²SCAN and 570 eV in r²SCAN. DD-r²SCAN is a dielectric-dependent global hybrid on r²SCAN, whose 21.2% of exact exchange is the inverse of r²SCAN's optical permittivity. Each relaxed cell was searched for lower electronic states, with an open shell's net spin held. A strained one starts from the unstrained structure and magnetic order, so another form may come lower under strain. Dipoles come from the stress less the perfect supercell's, averaged over the defect's own symmetry. Charged formation energies have Kumagai and Oba's correction, with r²SCAN's static permittivity and its slope in the strain. Their dipoles take the band edge's own slope, in place of the program's estimated offset.", "known_error": "Against measurements, and as a share of their mean size, HSE06 missed the volumes of 12 dopants in Si, Ge, GaAs and diamond by 20% on average, the pressure shifts of 16 levels in Si, Ge, GaAs and InP by 19%, and the traceless dipoles of 6 defects in Si and diamond by 26%, with every clear sign right. Most of those levels' shifts are largely the band's own. No other host was checked, and so no oxide or nitride.", "definitions": "Strain and stress are positive in tension. The conventional cell's a lies along x and its b in the plane of x and y, and tensors are listed as xx, yy, zz, yz, xz and xy. The elastic dipole is minus the formation energy's slope in the strain, with the atoms' chemical potentials fixed. The relaxation volume is that energy's slope in the pressure, where 1 Å³ is 6.24 meV/GPa. It's the crystal's change of volume at a fixed number of sites. An atom's listed neighbours are only its nearest, and may leave out bonds that are over about a tenth longer. A charged defect's values depend on where its electrons go, and have the Fermi level tied to the valence band's top unless they name the conduction band. Where a strain splits either edge, dipoles and slopes take its mean, while the series takes the highest valence state and the lowest conduction one. Under biaxial strain the crystal is a film on the named plane with a free face, and under uniaxial stress a bar along the named direction with free sides, both by linear elasticity. The values hold only for the printed form and its copies under the host's symmetry. Any form on an unlike site or along an unlike bond wasn't strained, though it can lie close in energy and have slopes of the other sign.", "notes": ["At the charge -3: In the search this pair lay above its separated parts at every Fermi level, so it isn't bound, and would last only while they can't move.", "By the search it can also take the charge -4, 0 and +1, at which it wasn't strained.", "All the methods share a supercell and k-point that needn't have the host's symmetry. Where an unpaired electron has nearly equal orbitals to choose from, that can pick one or turn the dipole."], "host_crystal": {"space_group": "Pca2_1", "a_b_c_Å": {"HSE06": [5.245, 5.034, 5.061], "DD-r²SCAN": [5.226, 5.017, 5.043], "r²SCAN": [5.246, 5.03, 5.059]}, "volume_per_atom_Å3": {"HSE06": 11.14, "DD-r²SCAN": 11.02, "r²SCAN": 11.12}, "bulk_modulus_GPa": {"HSE06": 222, "DD-r²SCAN": 235, "r²SCAN": 223}, "elastic_constants_in_HSE06_GPa": {"C11": 384, "C12": 146, "C13": 108, "C22": 425, "C23": 134, "C33": 416, "C44": 100, "C55": 93, "C66": 137}, "band_gap_eV": {"HSE06": 6.09, "DD-r²SCAN": 6.9, "r²SCAN": 4.94}, "gap_under_pressure_meV_per_GPa": {"HSE06": 8.8, "DD-r²SCAN": 11.3, "r²SCAN": 11.1}, "dipole_to_add_per_unit_charge_for_the_conduction_band_in_HSE06_eV": [-0.1, 2.9, 3.4, 0.0, 0.0, 0.0]}, "states": [{"charge": -2, "net_spin_μB": 0, "structure_in_HSE06": {"point_group_within_0.1_Å": "1", "in_words": "One Ti has 1 O at 1.77 Å and 5 O at 1.97 to 2.25 Å, and lies 0.15 Å from a site of Hf, which in the perfect crystal has 7 neighbours at a mean 2.15 Å. One Mg has 6 O at 2.04 to 2.31 Å, and lies on a site of Hf, which in the perfect crystal has 7 neighbours at a mean 2.15 Å.", "nearest_atoms_Å": ["Mg 0.22 -1.25 -1.26", "Ti -0.22 1.25 1.26", "O 0.70 -0.15 0.66", "O -0.67 0.38 2.97", "O -1.88 0.39 0.54", "O -0.73 0.34 -2.11", "O 1.17 2.29 2.38", "O -1.12 2.64 -0.03", "O -1.23 -2.29 -0.10", "O 1.94 -0.30 -2.10", "O 1.43 -2.62 -0.05", "O -1.41 2.71 2.47", "O 1.29 -2.76 -2.64"]}, "Bader_charges_and_volumes_in_HSE06": "Ti +2.41 e and 7.1 Å³; Mg +1.77 e and 5.0 Å³; the perfect host's Hf +2.78 e and 9.7 Å³; the perfect host's O -1.39 e and 11.9 Å³", "elastic_dipole_eV": {"HSE06": [-2.9, -0.7, 0.9, -0.3, -0.6, 1.4], "DD-r²SCAN": [-4.3, -1.3, 0.4, -0.1, -0.2, 1.2], "r²SCAN": [-4.1, -1.2, 0.5, 0.0, -0.1, 1.1]}, "relaxation_volume_Å3": {"HSE06": -0.7, "DD-r²SCAN": -1.2, "r²SCAN": -1.2}, "relaxation_volume_with_the_Fermi_level_at_the_conduction_band_Å3": {"HSE06": -3.5, "DD-r²SCAN": -4.8, "r²SCAN": -4.7}, "slopes_of_the_formation_energy": {"meV_per_%_of_biaxial_strain": {"(0 0 1)": {"HSE06": 41, "DD-r²SCAN": 58, "r²SCAN": 55}}, "meV_per_%_of_strain_under_uniaxial_stress": {"[1 0 0]": {"HSE06": 28, "DD-r²SCAN": 39, "r²SCAN": 38}}}}, {"charge": -3, "net_spin_μB": 1, "structure_in_HSE06": {"point_group_within_0.04_Å": "1", "in_words": "One Ti has 6 O at 1.91 to 2.23 Å, and lies 0.23 Å from a site of Hf, which in the perfect crystal has 7 neighbours at a mean 2.15 Å. One Mg has 6 O at 2.06 to 2.31 Å, and lies 0.15 Å from a site of Hf, which in the perfect crystal has 7 neighbours at a mean 2.15 Å. The largest moments, in μB, are 0.88 on Ti.", "nearest_atoms_Å": ["Mg 0.24 -1.25 1.24", "Ti -0.24 1.25 -1.24", "O -0.70 0.37 0.39", "O 0.75 -0.29 -2.17", "O -1.89 0.30 -2.18", "O -1.21 -2.31 2.37", "O 0.75 -0.32 3.07", "O 1.98 -0.33 0.41", "O 1.26 2.34 -0.16", "O -1.38 2.77 -0.11", "O -1.18 2.70 -2.65", "O 1.46 -2.72 2.42", "O 1.30 -2.75 -0.17"]}, "Bader_charges_and_volumes_in_HSE06": "Ti +2.08 e and 8.5 Å³; Mg +1.77 e and 4.9 Å³", "elastic_dipole_eV": {"HSE06": [-0.1, 8.2, 7.8, 0.5, 0.6, 1.9], "DD-r²SCAN": [-0.3, 8.3, 7.9, 0.7, 0.8, 1.7], "r²SCAN": [-0.4, 7.8, 7.7, 0.6, 0.7, 1.8]}, "relaxation_volume_Å3": {"HSE06": 3.6, "DD-r²SCAN": 3.5, "r²SCAN": 3.5}, "relaxation_volume_with_the_Fermi_level_at_the_conduction_band_Å3": {"HSE06": -0.6, "DD-r²SCAN": -1.9, "r²SCAN": -1.9}, "slopes_of_the_formation_energy": {"meV_per_%_of_biaxial_strain": {"(0 0 1)": {"HSE06": -35, "DD-r²SCAN": -32, "r²SCAN": -28}}, "meV_per_%_of_strain_under_uniaxial_stress": {"[1 0 0]": {"HSE06": 38, "DD-r²SCAN": 43, "r²SCAN": 41}}}}], "levels": [{"transition": "(-2/-3)", "notes": ["These charges' lowest forms are different centres, on unlike sites, along unlike axes or with their parts exchanged. So this level and its shifts hold only if the defect can move from one to the other."], "above_the_valence_band_eV": {"HSE06": 4.2, "DD-r²SCAN": 4.55, "r²SCAN": 3.74}, "growth_of_its_distance_from_the_valence_band_meV_per_GPa": {"HSE06": 27, "DD-r²SCAN": 29, "r²SCAN": 29}, "growth_of_its_distance_from_the_conduction_band_meV_per_GPa": {"HSE06": -18, "DD-r²SCAN": -18, "r²SCAN": -18}}], "agreement_of_the_methods": "Each of the defect's volumes and slopes has 3 methods. Of the 10 that aren't close to zero, they agree on every sign, and their range is a median 24% of the largest size. They agree on the order of the charges' volumes.", "series_in_HSE06": {"hydrostatic_pressure": {"volume_change_%": [-1.5, 0.0, 1.5], "pressure_GPa": [3.48, 0.0, -3.15], "band_gap_eV": [6.121, 6.085, 6.062], "charge_-2": {"change_in_formation_energy_meV": [-30, 0, -2], "mean_distance_from_Ti_to_its_2_nearest_O_Å": [1.888, 1.873, 1.862], "mean_distance_from_Mg_to_its_5_nearest_O_Å": [2.141, 2.151, 2.159]}, "charge_-3": {"change_in_formation_energy_meV": [71, 0, -78], "mean_distance_from_Ti_to_its_3_nearest_O_Å": [2.023, 2.027, 2.032], "mean_distance_from_Mg_to_its_5_nearest_O_Å": [2.126, 2.134, 2.142]}, "(-2/-3)_between_different_centres_above_the_valence_band_eV": [4.3, 4.2, 4.123]}, "biaxial_strain_on_(0 0 1)": {"strain_%": [-2.0, -1.0, 0.0, 1.0, 2.0], "stress_GPa": [-10.51, -5.04, 0.0, 4.52, 8.34], "volume_change_per_unit_strain": 1.42, "band_gap_eV": [6.093, 6.098, 6.085, 6.081, 6.102], "rise_of_the_valence_top_beyond_its_mean_slope_meV": [17, -2, 0, -3, -18], "charge_-2": {"change_in_formation_energy_meV": [-242, -72, 0, 12, -30], "mean_distance_from_Ti_to_its_2_nearest_O_Å": [1.912, 1.894, 1.873, 1.859, 1.855], "mean_distance_from_Mg_to_its_5_nearest_O_Å": [2.146, 2.148, 2.151, 2.154, 2.159]}, "charge_-3": {"change_in_formation_energy_meV": [-67, 20, 0, -50, -118], "mean_distance_from_Ti_to_its_3_nearest_O_Å": [2.019, 2.023, 2.027, 2.033, 2.041], "mean_distance_from_Mg_to_its_5_nearest_O_Å": [2.115, 2.125, 2.134, 2.143, 2.152]}, "(-2/-3)_between_different_centres_above_the_valence_band_eV": [4.375, 4.292, 4.2, 4.137, 4.112]}, "uniaxial_stress_along_[1 0 0]": {"strain_%": [-1.0, 0.0, 1.0], "stress_GPa": [-3.36, 0.0, 3.11], "volume_change_per_unit_strain": 0.54, "band_gap_eV": [6.071, 6.085, 6.102], "charge_-2": {"change_in_formation_energy_meV": [-42, 0, 16], "mean_distance_from_Ti_to_its_2_nearest_O_Å": [1.884, 1.873, 1.865], "mean_distance_from_Mg_to_its_5_nearest_O_Å": [2.154, 2.151, 2.147]}, "charge_-3": {"change_in_formation_energy_meV": [-45, 0, 32], "mean_distance_from_Ti_to_its_3_nearest_O_Å": [2.028, 2.027, 2.026], "mean_distance_from_Mg_to_its_5_nearest_O_Å": [2.134, 2.134, 2.133]}, "(-2/-3)_between_different_centres_above_the_valence_band_eV": [4.196, 4.2, 4.216]}}, "run_times": ["HSE06 relaxation and search for lower states of the perfect supercell, in the DFT code (144 atoms): 43 s on one H200.", "HSE06 relaxation and search for lower states, in the DFT code, 2 runs (144 atoms): 43 to 52 s each on one H100.", "HSE06 relaxations and searches for lower states under strain of the perfect supercell, in the DFT code, 3 runs (144 atoms): 71 to 142 s each on one H200.", "HSE06 relaxations and searches for lower states under strain, in the DFT code, 2 runs (144 atoms): 285 to 375 s each on one H100.", "DD-r²SCAN relaxation and search for lower states of the perfect supercell, in the DFT code (144 atoms): 57 s on one H100.", "DD-r²SCAN relaxation and search for lower states, in the DFT code, 2 runs (144 atoms): 58 to 75 s each on one H100.", "r²SCAN relaxation and search for lower states of the perfect supercell, in the DFT code (144 atoms): 171 s on 16 vCPUs (AMD EPYC).", "r²SCAN relaxation and search for lower states, in the DFT code, 2 runs (144 atoms): 249 to 436 s each on 16 vCPUs (AMD EPYC 9755)."]}